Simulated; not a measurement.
{"formula": "KAgF5", "space_group": "C2/m", "property": "plasma frequency and Fermi velocity", "method": {"name": "r²SCAN", "program": "The DFT code and BoltzTraP2 26.3.1", "known_error": "In our tests on 28 metals, its plasma frequencies missed the measured ones by 13% in the median and were mostly too high, most of all in the magnets Fe and FeSn, at 1.7 and 2.6 times the measured."}, "notes": ["BoltzTraP2 interpolated the bands from 1513 irreducible k-points. The sums over the Fermi surface are at 300 K, without spin–orbit coupling. The plasma frequency is Drude's, unscreened. All electrons are taken to have one mean free path λ, which isn't calculated. Correlations that make electrons heavier are left out."], "caution": "Some of these results are doubtful; see the notes after them.", "structure": {"cell": {"a": 9.01, "b": 4.16, "c": 5.989, "beta": 113.32}, "sites": [["K", "2a", 0, 0, 0], ["Ag", "2d", 0, 0.5, 0.5], ["F", "2c", 0, 0, 0.5], ["F", "4i", 0.332, 0, 0.1802], ["F", "4i", 0.3575, 0, 0.666]], "relaxed_in": "r²SCAN", "starting_structure": "a guess, made by putting other elements into another crystal's structure, and relaxing or resizing it with learned potentials"}, "values": {"plasma_frequency_eV": 2.83, "rms_fermi_velocity_1e5_m_per_s": 7.82, "resistivity_times_mean_free_path_1e-16_ohm_m2": 47.9, "lowest_plasma_frequency_eV": 0.07, "highest_plasma_frequency_eV": 4.89, "resistivity_times_mean_free_path_along_best_axis_1e-16_ohm_m2": 16.0, "resistivity_times_mean_free_path_along_worst_axis_1e-16_ohm_m2": null}, "ground_state": {"method": "r²SCAN", "program": "dft", "energy_above_hull_meV_per_atom": 4, "magnetic_order": "none"}, "notes_on_the_results": {"notes": ["The plasma frequency is 4.89 eV along b, 0.17 at 10° from the normal to the ab plane and 0.07 at 10° from a, with a root mean square of 2.83. On their own k-mesh, these sums have 0.074 states per eV and atom at the Fermi level.", "The resistivity times λ is 16.0 × 10⁻¹⁶ Ω m² along b, 13000 at 10° from the normal to the ab plane and 83000 at 10° from a, with a harmonic mean of 47.9. A product of over 999 isn't given as a value, since it is only rough, and the k-mesh's noise can make it far too low.", "A plasma frequency under 0.2 eV may be mostly the k-mesh's noise.", "Its free electrons move almost only along one direction. Such a metal often opens a gap by a Peierls distortion, which needs a larger cell or less symmetry than the relaxation allows.", "The remaining notes are on the crystal's structure and ground state.", "By the formula's charges, there are holes on its Ag or its anions, which r²SCAN may spread too far. So the real crystal may have moments or a gap, as most other salts with such holes do in our calculations."]}, "run_times": {"this_property": ["r²SCAN single point with band energies, 5 runs (7 atoms, 480 k-points): from 9 s (bands at 320 k-points) to 32 s (bands at 1,513 k-points) on 16 vCPUs (Intel Xeon), summing to 80 s.", "BoltzTraP2, band interpolation and Boltzmann transport, 3 runs (7 atoms, 1 band): from 2 s (218 irreducible k-points) to 8 s (1,513 irreducible k-points) on 4 vCPUs (AMD EPYC), summing to 13 s.", "Together these used 22 vCPU-minutes."]}}